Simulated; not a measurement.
{"formula": "Sr2Ir12Si7", "space_group": "P-3", "property": "orbital make-up of the electronic states", "method": {"name": "r²SCAN, with Löwdin's projections of the states", "program": "our DFT code", "known_error": "In our tests on 61 crystals, our DFT code and VASP agreed within 0.05 eV on a centre and 1 point on a share nine times in ten, but another choice of orbitals often changes a share by 10 to 60% of itself, and typically moves a centre by 0.1 eV, or by 0.3 for an early metal's d and 0.7 for a metal's p."}, "notes": ["Our DFT code projects the states on free atoms' orbitals, made orthogonal by Löwdin's method, and our own script averages over energy, so counts and shares are approximate.", "A shell's centre is the mean energy of the middle 80% of its filled states, over all its element's atoms, and its marks are the means around their 10% and 90% points. Its count includes its share of the bonds, so a formally empty shell has one too.", "Energies are from the Fermi level, and states are counted down to −12 eV, or −17 for Si 3p. A shell may have gaps between its marks, so its centre is a mean and needn't be a level. Weight in a distant band can pull a mark far out, and the centre too.", "Densities of states are of both spins, and are converged to about 5%, except beside narrow peaks and in dips. Those at the Fermi level are averaged over about 0.1 eV, so beside a steep edge they take in its tail.", "The rest of the states lies in shells that aren't named, such as most elements' outer s, or in no orbital, as between the atoms. Most metals' empty p shells aren't projected on, so their neighbours' counts and shares take in part of that weight.", "The empty d shell of Sr is projected on for the shares, and not for the counts.", "The d shell of Sr is wide enough to take in part of the neighbours' states, so its weight at the Fermi level can be too high.", "These states are calculated without spin–orbit coupling, which would split Ir 5d."], "caution": "The crystal's structure or ground state is in some doubt; see the notes after the results.", "values": {"filled_shells": {"Ir 5d": {"electrons_per_atom": 8.1, "centre_eV": -3.1, "lower_mark_eV": -6.0, "upper_mark_eV": -0.9}, "Si 3p": {"electrons_per_atom": 2.8, "centre_eV": -4.59, "lower_mark_eV": -7.2, "upper_mark_eV": -1.3}}, "states_at_the_fermi_level_per_eV_per_atom": 0.39, "mean_states_per_eV_per_atom_in_ranges_from_the_fermi_level": {"−1.5 to 0 eV": 0.82, "−0.3 to 0 eV": 0.54, "0 to 0.3 eV": 0.32, "0 to 1.5 eV": 0.33}, "shares_at_the_fermi_level_percent": {"Ir 5d": 66, "Si 3p": 17, "Sr 4d": 6, "the rest": 11}, "states_at_the_fermi_level_per_eV_per_atom_of_its_element": {"Sr 4d": 0.26, "Ir 5d": 0.45, "Si 3p": 0.2}}, "structure": {"cell": {"a": 9.754, "c": 3.907}, "sites": [["Sr", "2d", "1/3", "2/3", 0.2489], ["Ir", "6g", 0.0564, 0.4381, 0.7487], ["Ir", "6g", 0.1144, 0.2571, 0.2468], ["Si", "1a", 0, 0, 0], ["Si", "6g", 0.1111, 0.7095, 0.7491]], "relaxed_in": "r²SCAN", "starting_structure": "a guess, made by putting other elements into another crystal's structure, and relaxing or resizing it with learned potentials"}, "ground_state": {"method": "r²SCAN", "program": "our DFT code", "energy_above_hull_meV_per_atom": 0, "magnetic_order": "none"}, "notes_on_the_results": {"notes": ["Within 1.5 eV of the Fermi level the density of states, per eV and atom and averaged over about 0.1 eV, is highest (1.24) at −1.20 eV. Within 1.5 eV of the Fermi level it is lowest (0.093) at +0.85 eV.", "The remaining notes are on the crystal's structure and ground state.", "Learned potentials relaxed some other structures of this formula and put them higher, and DFT didn't calculate them, so one may still be lower."]}, "run_times": {"this_property": ["Our DFT code, r²SCAN single point with density of states, 2 runs (21 atoms, 225 k-points, 1,088-point k-mesh for the density of states): 35 to 97 s each on 16 vCPUs.", "Of these, the runs added for the analysis of the shells (methods run: r²SCAN) used 26 vCPU-minutes.", "Of these, the runs added for the analysis of the Fermi level (methods run: r²SCAN) used 9.3 vCPU-minutes.", "A calculation may also rest on runs that weren't added for it."]}}